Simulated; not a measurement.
{"formula": "Fr6BaF8", "space_group": "Fm-3m", "property": "effective masses", "method": {"name": "r²SCAN without spin–orbit coupling or phonons, as the bare bands' conductivity masses, averaged over each edge's carriers at 300 K", "program": "The DFT code and BoltzTraP2 26.3.1", "known_error": "In our tests against HSE06 with spin–orbit coupling, r²SCAN's mean masses were 8% off for the electrons of 12 semiconductors and 13% off for the holes of nine, which were mostly too light."}, "notes": ["The distance to the next band is the least at one k-point, among the states within 0.1 eV of the edge.", "Spin–orbit coupling on its heavy atoms can change the masses markedly.", "The remaining notes are on the crystal's structure and ground state.", "Nearly all the compounds of Fr from which the hull is built are copies of like elements' compounds, so a missing competing phase is likelier than usual.", "The gap of a halide in r²SCAN is typically 25 to 35% too narrow, by our tests.", "With spin–orbit coupling a gap in r²SCAN is usually too narrow, so it needn't be nearer the real one than the gap without."], "structure": {"cell": {"a": 12.275}, "sites": [["Fr", "24d", 0, 0.25, 0.25], ["Ba", "4a", 0, 0, 0], ["F", "8c", 0.25, 0.25, 0.25], ["F", "24e", 0.2107, 0, 0]], "relaxed_in": "r²SCAN", "starting_structure": "a guess, made by putting other elements into another crystal's structure, with its cell estimated from like compounds, by learned potentials and a fit to DFT's volumes"}, "values": {"electron_mass_mₑ": 0.46, "electron_density_of_states_mass_mₑ": 0.45, "effective_density_of_conduction_states_at_300_K_per_cm3": 7.6e+18, "conduction_bottom_at": "Γ", "distance_to_the_next_conduction_band_eV": 1.42, "hole_mass_mₑ": 2.2, "hole_density_of_states_mass_mₑ": 9.6, "effective_density_of_valence_states_at_300_K_per_cm3": 7.4e+20, "valence_top_at": "Γ", "distance_to_the_next_valence_band_eV": 0.0}, "ground_state": {"method": "r²SCAN", "program": "dft", "energy_above_hull_meV_per_atom": 32, "magnetic_order": "none"}, "notes_on_the_results": {"notes": ["Three bands meet at the valence top, to within 5 meV."]}, "run_times": {"this_property": ["r²SCAN single point with band energies, 2 runs (15 atoms, 3×3×3 k-mesh): 40 s (bands at 10 k-points) and 41 s (bands at 28 k-points) on 4 vCPUs (Intel Xeon).", "r²SCAN single point with band energies, 4 runs (15 atoms, 3×3×3 k-mesh): from 8 s (bands at 61 k-points) to 60 s (bands at 320 k-points) on 16 vCPUs, summing to 2.5 min.", "BoltzTraP2, band interpolation and Boltzmann transport (15 atoms, 13 bands, 284 irreducible k-points): 10 s on 4 vCPUs (AMD EPYC).", "Together these used 46 vCPU-minutes."]}}